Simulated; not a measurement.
{"material": "Pm-3m LaZn(110) on R-3c LaAlO₃(11-20)", "family": "metals on semiconductors and insulators", "design": {"substrate": "LaAlO3", "film": "LaZn", "fit": 1}, "method": "One abrupt interface between two stoichiometric slabs in vacuum, at 0 K, with the film strained to the substrate. Each crystal was relaxed beforehand in r²SCAN+rVV10 in VASP. The learned potential PET-MAD ranked its faces and endings, and with D3 chose the arrangement, and but for a ferromagnet set the film's thinning and inner displacements and each slab's far face, which DFT holds as they are. r²SCAN+rVV10 in our DFT code (PAW, 480 eV, dipole correction) relaxed up to 6 Å on each side of the interface, and the same atoms of each slab alone, for up to three pairs of endings. The values are those of the pair with the highest work of separation less what its two cuts cost in the potential. Band edges are those of the unstrained bulk crystals in HSE06, plus any spin–orbit shift from r²SCAN in VASP, lined up by the atoms' potentials in each slab's middle, and followed to the interface along any field there.", "check_against_measurements": {"summary": "The barriers were compared with published measurements on 249 pairs, whatever face was measured and with a pair's two barriers related by its measured gap, and were 0.45 eV off for electrons and 0.53 for holes (root mean square), with the largest misses on wide gaps. Their differences between two substrates under one metal beat predicting none, though for electrons only narrowly without the gaps of over 5 eV, but those between two metals on one substrate didn't: they were 0.44 eV off against 0.38, though 70% of those measured at 0.2 eV or more had the right sign. The works were compared with those of 62 pairs, mostly from liquid drops on ceramics or glass and then raised by 28% (the median by which the solid metals' calculated surface energies exceed their liquids' measured surface tensions), and were 0.76 J/m² too high on average, most of all on nitrides, SiC and diamond, and their differences were worse than predicting none (1.04 against 0.54 J/m²). The dipole is unchecked. Where two metals' barriers were calculated to differ by 0.65 eV or more, the measured difference was typically a third of that, so a ranking of metals is the calculation's, and may not hold in real contacts. The 25 electron barriers that were calculated at 0.6 eV or less, with 1.5 eV or more for holes, were 0.5 eV too low on average. About a fifth of the library was added after this comparison: most of its magnets, ordered alloys and semimetals, every crystal of over 24 atoms, and those with Pr, Nd or a noble gas. Eleven electron barriers with those metals, seven of them Cr's, were then 0.77 eV off, or 0.43 without Cr on BN, which was 2.2 eV too low. Three more were stopped unfinished.", "properties": {"electron barrier": {"bar": "missed, with an error in a change of substrate of 0.63 eV, against a bar of 0.40 and 1.31 for predicting no change", "least_change_taken_as_resolved": "0.65 eV"}, "hole barrier": {"bar": "missed, with an error in a change of substrate of 0.80 eV, against a bar of 0.40 and 1.71 for predicting no change", "least_change_taken_as_resolved": "0.8 eV"}}, "failed": {"a barrier's change between two metals on one substrate": "an error of 0.44 eV, against a bar of 0.40 and 0.38 for predicting no change", "work of separation": "an error in a change of 1.04 J/m², against a bar of 0.45 and 0.54 for predicting no change"}}, "warnings": ["Nothing tests whether the two crystals would react, or whether this interface could be grown. Other faces, endings or oxygen contents can give very different values."], "caution": "Some of these results are doubtful; see the notes after them.", "substrate": {"formula": "LaAlO3", "space_group": "R-3c", "lattice_lengths_A": [5.35, 5.35, 13.066], "face": "(11-20)", "cells_in_the_ending": 1, "outer_planes_before_relaxing": "O₂, La₂Al₂O at 1.4 Å, O at 1.6 Å, O₄ at 2.8 Å", "hse06_gap_eV": 5.24, "spin_orbit_coupling_included": true, "bare_ionisation_energy_eV": 7.44, "bare_electron_affinity_eV": 2.19}, "film": {"formula": "LaZn", "space_group": "Pm-3m", "lattice_lengths_A": [3.736, 3.736, 3.736], "face": "(110)", "cells_in_the_ending": 1, "outer_planes_before_relaxing": "LaZn, LaZn at 2.6 Å", "bare_work_function_eV": 3.23}, "fit": "2 cells of LaZn(110) on 1 of LaAlO₃(11-20), with [1-10] along [1-10-1], in 40.4 Å² and 90 atoms; the film is strained by +1.2% and +0.9% in the plane and −0.9% along its normal", "values": {"electron_barrier_eV": 0.82, "hole_barrier_eV": 4.42, "work_of_separation_J_per_m2": 2.07, "shortest_distance_across_A": 2.31, "interface_dipole_eV": 0.22}, "standard_errors": {}, "definitions": {"electron_barrier_eV": "The substrate's conduction edge less the Fermi level.", "hole_barrier_eV": "The Fermi level less the substrate's valence edge.", "work_of_separation_J_per_m2": "The energy to part the interface into two relaxed slabs, with the film still strained.", "shortest_distance_across_A": "The shortest distance between an atom of the substrate and one of the film.", "interface_dipole_eV": "How far joining raises the film's levels against the substrate's, from where a common vacuum level puts them."}, "search": ["the learned potential PET-MAD, with D3's dispersion, relaxed 30 placings of 3 pairs of endings, and has a work of separation of 2.25 J/m² for this one", "LaAlO₃ ends, before relaxing and in one cell of its face, in O₂, La₂Al₂O at 1.4 Å, O at 1.6 Å, O₄ at 2.8 Å", "LaZn ends, before relaxing and in one cell of its face, in LaZn, LaZn at 2.6 Å"], "other_endings": ["in the same DFT with LaAlO₃ ending in O₂, La₂Al₂O at 1.2 Å, O at 1.4 Å, O₄ at 2.6 Å, which ranks 0.11 J/m² behind: electron barrier 0.80 eV, hole barrier 4.45 eV, dipole +0.14 eV and work of separation 1.80 J/m²", "in the same DFT with LaAlO₃ ending in another arrangement of the same planes, which ranks 0.12 J/m² behind: electron barrier 0.78 eV, hole barrier 4.46 eV, dipole +0.05 eV and work of separation 1.89 J/m²"], "bonding": "shortest distance across 2.31 Å (Zn–O, the film's atom first); contacts within 1.17 times their covalent radii and 0.7 Å of both atoms' shortest: La–O 14.9 per nm² at 2.50–2.70 Å", "structure": {"cell_A": [[5.339, 0.0, 0.0], [-0.02, 7.558, 0.0], [0.0, 0.0, 44.8]], "symbols": "O O O La La Al Al O O O O O O La La Al Al O O O O O O La La Al Al O O O O O O La La Al Al O O O O O O La La Al Al O O O O O O La La Al Al O O O O O O La La Al Al O O O La Zn La Zn La Zn La Zn La Zn La Zn La Zn La Zn La Zn La Zn", "substrate_atoms": 70, "positions_from_the_learned_potential_A": [[1.66, 0.02, 7.3], [1.63, 3.77, 7.34], [5.16, 5.68, 8.15], [2.6, 5.68, 8.27], [2.6, 1.9, 8.29], [0.15, 7.53, 8.39], [0.14, 3.81, 8.41], [5.23, 1.88, 8.31], [3.91, 3.82, 9.5], [1.24, 7.45, 9.82], [3.96, 7.52, 9.57], [1.19, 3.87, 9.88], [2.65, 1.89, 10.89], [5.32, 1.88, 11.01], [5.28, 5.69, 11.04], [2.67, 3.77, 11.01], [2.66, 0.01, 11.01], [2.71, 5.67, 11.13], [1.33, 0.09, 12.36], [4.09, 3.67, 12.25], [1.44, 3.69, 12.47], [4.0, 0.1, 12.36], [5.32, 5.67, 13.54], [2.65, 5.67, 13.69], [2.66, 1.89, 13.69], [5.32, 7.56, 13.69], [5.33, 3.78, 13.69], [5.33, 1.89, 13.84], [3.92, 3.89, 14.95], [1.39, 7.45, 14.95], [4.06, 7.45, 15.1], [1.25, 3.89, 15.1], [2.66, 1.89, 16.21], [5.33, 1.89, 16.36], [5.32, 5.67, 16.36], [2.66, 3.78, 16.36], [2.65, 7.56, 16.36], [2.65, 5.67, 16.51], [1.26, 0.11, 17.63], [4.07, 3.67, 17.63], [1.4, 3.67, 17.78], [3.93, 0.11, 17.78], [5.32, 5.67, 18.89], [2.65, 5.67, 19.04], [2.66, 1.89, 19.04], [5.32, 7.56, 19.04], [5.33, 3.78, 19.04], [5.33, 1.89, 19.19], [3.97, 3.85, 20.38], [1.37, 7.48, 20.33], [4.06, 7.48, 20.48], [1.28, 3.86, 20.43], [2.67, 1.89, 21.66], [5.32, 1.9, 21.68], [5.32, 5.67, 21.69], [2.64, 3.79, 21.71], [2.64, 7.55, 21.71], [2.66, 5.67, 21.81], [1.25, 0.04, 22.98], [3.96, 3.74, 23.12], [1.3, 3.74, 23.05], [3.9, 0.04, 23.19], [5.27, 5.67, 24.38], [2.63, 5.67, 24.36], [2.64, 1.89, 24.35], [0.0, 0.01, 24.37], [-0.0, 3.77, 24.38], [5.29, 1.89, 24.46], [1.33, 7.54, 25.65], [1.33, 3.8, 25.69], [0.27, 1.9, 37.5], [2.93, 3.78, 37.4], [2.94, 1.89, 34.87], [0.27, 3.78, 35.01], [0.27, 1.89, 32.33], [2.93, 3.78, 32.33], [3.06, 1.89, 29.76], [0.43, 3.78, 29.72], [0.34, 1.89, 27.01], [3.2, 3.78, 27.02], [0.26, 5.68, 37.5], [2.94, 0.01, 37.4], [2.93, 5.67, 34.87], [0.28, 0.0, 35.01], [0.26, 5.67, 32.33], [2.94, 0.0, 32.33], [3.05, 5.67, 29.76], [0.44, 0.0, 29.71], [0.33, 5.67, 27.0], [3.2, 0.0, 27.05]], "relaxed_positions_A": [[1.66, 0.02, 7.3], [1.63, 3.77, 7.34], [5.16, 5.68, 8.15], [2.6, 5.68, 8.27], [2.6, 1.9, 8.29], [0.15, 7.53, 8.39], [0.14, 3.81, 8.41], [5.23, 1.88, 8.31], [3.91, 3.82, 9.5], [1.24, 7.45, 9.82], [3.96, 7.52, 9.57], [1.19, 3.87, 9.88], [2.65, 1.89, 10.89], [5.32, 1.88, 11.01], [5.28, 5.69, 11.04], [2.67, 3.77, 11.01], [2.66, 0.01, 11.01], [2.71, 5.67, 11.13], [1.33, 0.09, 12.36], [4.09, 3.67, 12.25], [1.44, 3.69, 12.47], [4.0, 0.1, 12.36], [5.32, 5.67, 13.54], [2.65, 5.67, 13.69], [2.66, 1.89, 13.69], [5.32, 7.56, 13.69], [5.33, 3.78, 13.69], [5.33, 1.89, 13.84], [3.92, 3.89, 14.95], [1.39, 7.45, 14.95], [4.06, 7.45, 15.1], [1.25, 3.89, 15.1], [2.66, 1.89, 16.21], [5.33, 1.89, 16.36], [5.32, 5.67, 16.36], [2.66, 3.78, 16.36], [2.65, 7.56, 16.36], [2.65, 5.67, 16.51], [1.26, 0.11, 17.63], [4.07, 3.67, 17.63], [1.4, 3.67, 17.78], [3.93, 0.11, 17.78], [5.32, 5.67, 18.89], [2.65, 5.67, 19.04], [2.66, 1.89, 19.04], [5.32, 7.56, 19.04], [5.33, 3.78, 19.04], [5.33, 1.89, 19.19], [3.95, 3.87, 20.33], [1.4, 7.47, 20.28], [4.07, 7.46, 20.47], [1.28, 3.87, 20.42], [2.69, 1.89, 21.6], [5.32, 1.9, 21.71], [5.32, 5.66, 21.71], [2.65, 3.79, 21.72], [2.65, 7.55, 21.72], [2.66, 5.67, 21.82], [1.23, 0.07, 22.93], [4.0, 3.73, 23.07], [1.33, 3.71, 23.04], [3.9, 0.05, 23.17], [5.29, 5.67, 24.33], [2.69, 5.66, 24.42], [2.7, 1.9, 24.44], [0.04, 0.01, 24.33], [0.03, 3.77, 24.35], [5.28, 1.89, 24.45], [1.35, 7.54, 25.62], [1.31, 3.81, 25.7], [0.25, 1.9, 37.6], [2.91, 3.78, 37.5], [2.92, 1.89, 34.97], [0.25, 3.78, 35.11], [0.25, 1.89, 32.43], [2.91, 3.78, 32.43], [3.02, 1.89, 29.8], [0.36, 3.79, 29.76], [0.3, 1.89, 27.02], [3.17, 3.78, 27.08], [0.24, 5.68, 37.6], [2.92, 0.0, 37.5], [2.91, 5.67, 34.97], [0.26, 0.0, 35.11], [0.24, 5.67, 32.43], [2.92, 0.0, 32.43], [3.01, 5.67, 29.8], [0.38, -0.0, 29.75], [0.29, 5.68, 27.01], [3.17, -0.0, 27.11]], "largest_force_eV_per_A": 0.027}, "notes_on_the_results": {"known_limit": "An outer plane is only partly filled on LaAlO₃(11-20) (which keeps O₂ of a plane of O₄). Such a face's bare levels may be far from a real surface's, and so may the line-up where the crystals hardly bond. Against measurements of liquid metals on crystals with a gap, this method's works of separation did worse than predicting no change. They are those of ideal, clean faces, and can be many times the measured ones, above all on diamond, SiC and nitrides. Where a line on other endings gives only their values, their warnings weren't printed. Such an ending may have a field, charge in its bands, next to no gap or rearranged atoms, as about half of those in a test of junctions did."}, "run_times": ["structure search with the learned potential PET-MAD and D3 (90 atoms): 275 s on 16 vCPUs (AMD EPYC).", "r²SCAN+rVV10 potentials and edges of a bulk crystal in our DFT code (10 atoms): 9 s on 16 vCPUs (Intel Xeon).", "HSE06 band edges of a bulk crystal in our DFT code (10 atoms): 6 s on 16 vCPUs (AMD EPYC).", "r²SCAN+rVV10 relaxation of a slab in our DFT code, 7 runs (20 to 90 atoms): 21 to 251 s each on 16 vCPUs (AMD EPYC, Intel Xeon).", "r²SCAN+rVV10 single point of a slab in our DFT code, 7 runs (20 to 90 atoms): 16 to 287 s each on 16 vCPUs (AMD EPYC, Intel Xeon)."]}